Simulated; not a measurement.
{"series": "Diffusion of Mo in place of Ni, with one Ni vacancy, along grain boundaries of NiSi (MnP type)", "what_changes": "the boundary", "about": "These values are gathered from the members' own records, and the series may have further members that aren't given here. A pair of members is compared in the methods that have both. The methods disagree on it if two put it in opposite orders, each by more than any stated margin, and it's otherwise too close to tell if one is within that margin. Signs are counted likewise. A percentage is null where the mean size is within the margin. Agreement between methods doesn't show that they're right.", "quantities": [{"quantity": "migration barrier in the easiest direction, in eV", "methods_and_checks": ["r²SCAN forms and saddles in the DFT code, from a learned potential's search, with the other methods as single points on those structures, scaled to their own lattices. They're at 0 K, with one defect in a small periodic cell. Each migration barrier counts from the lowest state in its own cell, so a boundary that binds the mover can have a higher one than the crystal and still carry more. A migration barrier leaves out the cost of forming the defect. Antisites weren't sought beside a guest, while one of the host's own defects stands for any small group that was found with that atom less or more. Too few measurements could be compared to pass or fail our migration barriers in conducting compounds. The mean error of r²SCAN was 1.56 eV for 3 loosely measured activation energies of guests in films of TiN (205% of their size, with all of ours too high). Such measurements disagree widely, and a film may have open gaps between its grains."], "members": [{"member": "(011) twin boundary", "note": "For Mo in place of Ni, with one Ni vacancy, at the boundary: in this narrow cell it can travel through its periodic image, by a closed row of displaced atoms or by leaving a part of itself behind, which is no lone defect's route. Such forms, and the hops whose proposed paths do so, were set aside. ", "r²SCAN": 2.39, "PBEsol": 2.42, "RPBE": 2.19}, {"member": "(101) twin boundary", "note": "At the boundary a lone Ni vacancy's lowest route passes through antisites in r²SCAN. Those weren't sought systematically beside the guest, so the guest's barrier may be too high, and its values don't compare with that vacancy's.", "r²SCAN": 1.46, "PBEsol": 1.55, "RPBE": 1.33}, {"member": "(110) twin boundary", "r²SCAN": 2.22, "PBEsol": 2.15, "RPBE": 1.94}], "agreement": {"margin": 0.05, "all methods": {"on_each_member's_sign": {"agree": 3, "disagree": 0}, "on_each_pair's_order": {"agree": 3, "disagree": 0}}, "PBEsol against r²SCAN": {"on_each_member's_sign": {"agree": 3, "disagree": 0}, "on_each_pair's_order": {"agree": 3, "disagree": 0}, "mean_difference": 0.0167, "mean_absolute_difference_as_percent_of_the_mean_size": 3.1, "mean_absolute_difference_in_changes_between_members_as_percent_of_their_mean_size": 17.2}, "RPBE against r²SCAN": {"on_each_member's_sign": {"agree": 3, "disagree": 0}, "on_each_pair's_order": {"agree": 3, "disagree": 0}, "mean_difference": -0.203, "mean_absolute_difference_as_percent_of_the_mean_size": 10.0, "mean_absolute_difference_in_changes_between_members_as_percent_of_their_mean_size": 16.1}}}, {"quantity": "segregation energy of the lowest state, in eV (negative where it's bound)", "methods_and_checks": ["r²SCAN forms and saddles in the DFT code, from a learned potential's search, with the other methods as single points on those structures, scaled to their own lattices. They're at 0 K, with one defect in a small periodic cell. Each migration barrier counts from the lowest state in its own cell, so a boundary that binds the mover can have a higher one than the crystal and still carry more. A migration barrier leaves out the cost of forming the defect. Antisites weren't sought beside a guest, while one of the host's own defects stands for any small group that was found with that atom less or more. Too few measurements could be compared to pass or fail our migration barriers in conducting compounds. The mean error of r²SCAN was 1.56 eV for 3 loosely measured activation energies of guests in films of TiN (205% of their size, with all of ours too high). Such measurements disagree widely, and a film may have open gaps between its grains. "], "members": [{"member": "(011) twin boundary", "note": "For Mo in place of Ni, with one Ni vacancy, at the boundary: in this narrow cell it can travel through its periodic image, by a closed row of displaced atoms or by leaving a part of itself behind, which is no lone defect's route. Such forms, and the hops whose proposed paths do so, were set aside. ", "r²SCAN": -0.47, "PBEsol": -0.51, "RPBE": -0.43}, {"member": "(101) twin boundary", "note": "At the boundary a lone Ni vacancy's lowest route passes through antisites in r²SCAN. Those weren't sought systematically beside the guest, so the guest's barrier may be too high, and its values don't compare with that vacancy's.", "r²SCAN": -0.8, "PBEsol": -0.71, "RPBE": -0.62}, {"member": "(110) twin boundary", "r²SCAN": -0.96, "PBEsol": -0.89, "RPBE": -0.85}], "agreement": {"margin": 0.05, "all methods": {"on_each_member's_sign": {"agree": 3, "disagree": 0}, "on_each_pair's_order": {"agree": 3, "disagree": 0}}, "PBEsol against r²SCAN": {"on_each_member's_sign": {"agree": 3, "disagree": 0}, "on_each_pair's_order": {"agree": 3, "disagree": 0}, "mean_difference": 0.04, "mean_absolute_difference_as_percent_of_the_mean_size": 9.0, "mean_absolute_difference_in_changes_between_members_as_percent_of_their_mean_size": 26.5}, "RPBE against r²SCAN": {"on_each_member's_sign": {"agree": 3, "disagree": 0}, "on_each_pair's_order": {"agree": 3, "disagree": 0}, "mean_difference": 0.11, "mean_absolute_difference_as_percent_of_the_mean_size": 14.8, "mean_absolute_difference_in_changes_between_members_as_percent_of_their_mean_size": 28.6}}}, {"quantity": "migration barrier in the easiest direction less the perfect crystal's, in eV", "methods_and_checks": ["r²SCAN forms and saddles in the DFT code, from a learned potential's search, with the other methods as single points on those structures, scaled to their own lattices. They're at 0 K, with one defect in a small periodic cell. Each migration barrier counts from the lowest state in its own cell, so a boundary that binds the mover can have a higher one than the crystal and still carry more. A migration barrier leaves out the cost of forming the defect. Antisites weren't sought beside a guest, while one of the host's own defects stands for any small group that was found with that atom less or more. Too few measurements could be compared to pass or fail our migration barriers in conducting compounds. The mean error of r²SCAN was 1.56 eV for 3 loosely measured activation energies of guests in films of TiN (205% of their size, with all of ours too high). Such measurements disagree widely, and a film may have open gaps between its grains."], "members": [{"member": "(011) twin boundary", "note": "For Mo in place of Ni, with one Ni vacancy, at the boundary: in this narrow cell it can travel through its periodic image, by a closed row of displaced atoms or by leaving a part of itself behind, which is no lone defect's route. Such forms, and the hops whose proposed paths do so, were set aside. ", "r²SCAN": 0.3, "PBEsol": 0.32, "RPBE": 0.28}, {"member": "(101) twin boundary", "note": "At the boundary a lone Ni vacancy's lowest route passes through antisites in r²SCAN. Those weren't sought systematically beside the guest, so the guest's barrier may be too high, and its values don't compare with that vacancy's.", "r²SCAN": -0.64, "PBEsol": -0.56, "RPBE": -0.57}, {"member": "(110) twin boundary", "r²SCAN": 0.13, "PBEsol": 0.04, "RPBE": 0.03}], "agreement": {"margin": 0.05, "all methods": {"on_each_member's_sign": {"agree": 2, "disagree": 0, "too_close_to_tell": 1}, "on_each_pair's_order": {"agree": 3, "disagree": 0}}, "PBEsol against r²SCAN": {"on_each_member's_sign": {"agree": 2, "disagree": 0, "too_close_to_tell": 1}, "on_each_pair's_order": {"agree": 3, "disagree": 0}, "mean_difference": 0.00333, "mean_absolute_difference_as_percent_of_the_mean_size": 17.8, "mean_absolute_difference_in_changes_between_members_as_percent_of_their_mean_size": 18.1}, "RPBE against r²SCAN": {"on_each_member's_sign": {"agree": 2, "disagree": 0, "too_close_to_tell": 1}, "on_each_pair's_order": {"agree": 3, "disagree": 0}, "mean_difference": -0.0167, "mean_absolute_difference_as_percent_of_the_mean_size": 17.8, "mean_absolute_difference_in_changes_between_members_as_percent_of_their_mean_size": 18.1}}}, {"quantity": "activation energy of that mover's dilute flux in the easiest direction less the perfect crystal's, in eV (with the segregation energy counted)", "methods_and_checks": ["r²SCAN forms and saddles in the DFT code, from a learned potential's search, with the other methods as single points on those structures, scaled to their own lattices. They're at 0 K, with one defect in a small periodic cell. Each migration barrier counts from the lowest state in its own cell, so a boundary that binds the mover can have a higher one than the crystal and still carry more. A migration barrier leaves out the cost of forming the defect. Antisites weren't sought beside a guest, while one of the host's own defects stands for any small group that was found with that atom less or more. Too few measurements could be compared to pass or fail our migration barriers in conducting compounds. The mean error of r²SCAN was 1.56 eV for 3 loosely measured activation energies of guests in films of TiN (205% of their size, with all of ours too high). Such measurements disagree widely, and a film may have open gaps between its grains. "], "members": [{"member": "(011) twin boundary", "note": "For Mo in place of Ni, with one Ni vacancy, at the boundary: in this narrow cell it can travel through its periodic image, by a closed row of displaced atoms or by leaving a part of itself behind, which is no lone defect's route. Such forms, and the hops whose proposed paths do so, were set aside. ", "r²SCAN": -0.17, "PBEsol": -0.19, "RPBE": -0.14}, {"member": "(101) twin boundary", "note": "At the boundary a lone Ni vacancy's lowest route passes through antisites in r²SCAN. Those weren't sought systematically beside the guest, so the guest's barrier may be too high, and its values don't compare with that vacancy's.", "r²SCAN": -1.44, "PBEsol": -1.26, "RPBE": -1.19}, {"member": "(110) twin boundary", "r²SCAN": -0.84, "PBEsol": -0.85, "RPBE": -0.82}], "agreement": {"margin": 0.05, "all methods": {"on_each_member's_sign": {"agree": 3, "disagree": 0}, "on_each_pair's_order": {"agree": 3, "disagree": 0}}, "PBEsol against r²SCAN": {"on_each_member's_sign": {"agree": 3, "disagree": 0}, "on_each_pair's_order": {"agree": 3, "disagree": 0}, "mean_difference": 0.05, "mean_absolute_difference_as_percent_of_the_mean_size": 8.6, "mean_absolute_difference_in_changes_between_members_as_percent_of_their_mean_size": 15.7}, "RPBE against r²SCAN": {"on_each_member's_sign": {"agree": 3, "disagree": 0}, "on_each_pair's_order": {"agree": 3, "disagree": 0}, "mean_difference": 0.1, "mean_absolute_difference_as_percent_of_the_mean_size": 12.2, "mean_absolute_difference_in_changes_between_members_as_percent_of_their_mean_size": 18.1}}}]}